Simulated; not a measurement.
{"material": "P6₃/mmc Ho(10-11) on F-43m ScAuSn(110)", "family": "metals on semiconductors and insulators", "design": {"substrate": "ScAuSn", "film": "Ho", "fit": 1}, "method": "One abrupt interface between two stoichiometric slabs in vacuum, at 0 K, with the film strained to the substrate. Indices are on the axes of each space group's standard setting. Each crystal was relaxed beforehand in r²SCAN+rVV10 in VASP. The learned potential PET-MAD ranked its faces and endings, and with D3 chose the arrangement, and but for magnetic metals and some other magnets set the film's thinning and inner displacements and each slab's far face, which DFT holds as they are. r²SCAN+rVV10 in our DFT code (PAW, 480 eV, dipole correction) relaxed up to 6 Å on each side of the interface, and the same atoms of each slab alone, for up to three pairs of endings. The values are those of the pair with the highest work of separation less the cost of its two cuts, which is the potential's less what the bare slabs gain in DFT. Band edges are those of the unstrained bulk crystals in HSE06, plus any spin–orbit shift from r²SCAN in VASP, lined up by the atoms' potentials in each slab's middle, and followed to the interface along any field there.", "check_against_measurements": {"summary": "The barriers were compared with published measurements on 249 pairs, whatever face was measured and with a pair's two barriers related by its measured gap, and were 0.45 eV off for electrons and 0.53 for holes (root mean square), with the largest misses on wide gaps. Their differences between two substrates under one metal beat predicting none, though for electrons only narrowly without the gaps of over 5 eV, but those between two metals on one substrate didn't: they were 0.44 eV off against 0.38, though 70% of those measured at 0.2 eV or more had the right sign. The works were compared with those of 62 pairs, mostly from liquid drops on ceramics or glass and then raised by 28% (the median by which the solid metals' calculated surface energies exceed their liquids' measured surface tensions), and were 0.76 J/m² too high on average, most of all on nitrides, SiC and diamond, and their differences were worse than predicting none (1.04 against 0.54 J/m²). The dipole is unchecked. Where two metals' barriers were calculated to differ by 0.65 eV or more, the measured difference was typically a third of that, so a ranking of metals is the calculation's, and may not hold in real contacts. The 25 electron barriers that were calculated at 0.6 eV or less, with 1.5 eV or more for holes, were 0.5 eV too low on average. About a fifth of the library was added after this comparison: most of its magnets, ordered alloys and semimetals, every crystal of over 24 atoms, and those with Pr, Nd or a noble gas. Eleven electron barriers with those metals, seven of them Cr's, were then 0.77 eV off, or 0.43 without Cr on BN, which was 2.2 eV too low. Three more were stopped unfinished.", "properties": {"electron barrier": {"bar": "missed, with an error in a change of substrate of 0.63 eV, against a bar of 0.40 and 1.31 for predicting no change", "least_change_taken_as_resolved": "0.65 eV"}, "hole barrier": {"bar": "missed, with an error in a change of substrate of 0.80 eV, against a bar of 0.40 and 1.71 for predicting no change", "least_change_taken_as_resolved": "0.8 eV"}}, "failed": {"a barrier's change between two metals on one substrate": "an error of 0.44 eV, against a bar of 0.40 and 0.38 for predicting no change", "work of separation": "an error in a change of 1.04 J/m², against a bar of 0.45 and 0.54 for predicting no change"}}, "known_limit": "Against measurements of liquid metals on crystals with a gap, this method's works of separation did worse than predicting no change. They are those of ideal, clean faces, and can be many times the measured ones, above all on diamond, SiC and nitrides. Where our DFT code holds a lanthanide's 4f shell in the core, it uses pslibrary's PAW files with an added f projector. That projector was set by agreement with VASP, so a repeat in VASP isn't wholly independent. Our DFT code often warns that a k-mesh, which is shifted off Γ, lacks the crystal's symmetry. For 107 bulk crystals with that warning, the HSE06 gaps were within 0.1 eV of VASP's. Its effect on the slabs is untested.", "warnings": ["The 4f electrons of Ho are held in the core, as for a trivalent atom, by pslibrary's PAW files with an added f projector that was set by agreement with VASP.", "Nothing tests how far the two crystals would react in time, or whether this interface could be grown. Other faces, endings or oxygen contents can give very different values."], "caution": "Some of these results are doubtful; see the notes after them.", "substrate": {"formula": "ScAuSn", "space_group": "F-43m", "lattice_lengths_A": [6.45, 6.45, 6.45], "face": "(110)", "cells_in_the_ending": 1, "outer_planes_before_relaxing": "ScAuSn, ScAuSn at 2.3 Å", "on_the_relaxed_bare_face": "each element's outermost atom lies at a depth of 0.0 Å for Sn, 0.3 Å for Sc and 0.3 Å for Au", "hse06_gap_eV": 0.16, "r2scan_rvv10_gap_without_spin_orbit_coupling_eV": 0.22, "spin_orbit_coupling_included": true, "bare_ionisation_energy_eV": 4.17, "bare_electron_affinity_eV": 4.01}, "film": {"formula": "Ho", "space_group": "P6_3/mmc", "lattice_lengths_A": [3.595, 3.595, 5.544], "face": "(10-11)", "cells_in_the_ending": 1, "outer_planes_before_relaxing": "Ho, Ho at 0.5 Å, Ho at 2.7 Å", "note": "The lattice lengths are the unstrained crystal's, and the bare levels the strained film's.", "bare_work_function_eV": 3.25}, "fit": "5 cells of Ho(10-11) on 4 of ScAuSn(110), with [1-543] along [1-1-1], in 117.7 Å² and 170 atoms; the film is strained by +1.5% and +1.4% in the plane and −1.1% along its normal", "values": {"electron_barrier_eV": 0.24, "hole_barrier_eV": -0.08, "work_of_separation_J_per_m2": 2.58, "shortest_distance_across_A": 2.83, "interface_dipole_eV": -1.0}, "standard_errors": {"electron_barrier_eV": 0.08, "hole_barrier_eV": 0.08, "interface_dipole_eV": 0.08}, "definitions": {"electron_barrier_eV": "The substrate's conduction edge less the Fermi level.", "hole_barrier_eV": "The Fermi level less the substrate's valence edge.", "work_of_separation_J_per_m2": "The energy to part the interface into two relaxed slabs, with the film still strained.", "shortest_distance_across_A": "The shortest distance between an atom of the substrate and one of the film.", "interface_dipole_eV": "How far joining raises the film's levels against the substrate's, from where a common vacuum level puts them.", "standard_errors": "Rough allowances for tied endings, a field in a slab, charge in r²SCAN's bands or a semimetal's gap on the k-mesh. They aren't statistical, and leave out the method's own error."}, "search": ["the learned potential PET-MAD, with D3's dispersion, relaxed 32 placings, and has a work of separation of 2.68 J/m² for this one", "ScAuSn ends, before relaxing and in one cell of its face, in ScAuSn, ScAuSn at 2.3 Å", "Ho ends, before relaxing and in one cell of its face, in Ho, Ho at 0.5 Å, Ho at 2.7 Å", "the potential has no spin, and was given Y in place of Ho"], "other_endings": [], "bonding": "shortest distance across 2.83 Å (Ho–Au, the film's atom first); contacts within 1.17 times their covalent radii and 0.7 Å of both atoms' shortest: Ho–Au 6.8 per nm² at 2.83–3.63 Å, Ho–Sn 8.5 per nm² at 3.08–3.35 Å, Ho–Sc 8.5 per nm² at 3.23–3.65 Å", "structure": {"cell_A": [[9.121, 6.45, 0.0], [-9.121, 6.45, 0.0], [0.0, 0.0, 48.0]], "symbols": "Sc Au Sn Sc Au Sn Sc Au Sn Sc Au Sn Sc Au Sn Sc Au Sn Sc Au Sn Sc Au Sn Sc Au Sn Sc Au Sn Sc Au Sn Sc Au Sn Sc Au Sn Sc Au Sn Sc Au Sn Sc Au Sn Sc Au Sn Sc Au Sn Sc Au Sn Sc Au Sn Sc Au Sn Sc Au Sn Sc Au Sn Sc Au Sn Sc Au Sn Sc Au Sn Sc Au Sn Sc Au Sn Sc Au Sn Sc Au Sn Sc Au Sn Sc Au Sn Sc Au Sn Sc Au Sn Sc Au Sn Sc Au Sn Sc Au Sn Sc Au Sn Sc Au Sn Sc Au Sn Ho Ho Ho Ho Ho Ho Ho Ho Ho Ho Ho Ho Ho Ho Ho Ho Ho Ho Ho Ho Ho Ho Ho Ho Ho Ho Ho Ho Ho Ho Ho Ho Ho Ho Ho Ho Ho Ho Ho Ho Ho Ho Ho Ho Ho Ho Ho Ho Ho Ho", "substrate_atoms": 120, "positions_from_the_learned_potential_A": [[-2.28, 9.73, 7.09], [4.56, 4.96, 7.04], [-2.29, 6.58, 6.76], [-4.56, 6.45, 9.26], [-2.28, 8.03, 9.28], [-4.56, 9.65, 9.27], [-2.28, 9.67, 11.56], [4.56, 4.84, 11.56], [-2.28, 6.45, 11.56], [-0.0, 6.45, 13.84], [-2.28, 8.06, 13.84], [4.56, 3.22, 13.84], [-2.28, 9.67, 16.12], [-0.0, 11.29, 16.12], [-2.28, 6.45, 16.12], [-4.56, 6.45, 18.4], [-2.28, 8.06, 18.4], [-0.0, 9.67, 18.4], [-2.28, 9.67, 20.68], [4.56, 4.84, 20.68], [-2.28, 6.45, 20.68], [-4.56, 6.45, 22.96], [-2.28, 8.06, 22.96], [4.56, 3.22, 22.96], [-2.28, 9.67, 25.28], [4.56, 4.8, 25.23], [-2.29, 6.47, 25.21], [-4.56, 6.58, 27.43], [-2.23, 8.03, 27.59], [4.57, 3.35, 27.74], [2.28, 3.28, 7.09], [-0.0, 4.96, 7.04], [-6.85, 6.58, 6.76], [0.0, 0.0, 9.26], [-6.84, 8.03, 9.28], [-0.0, 3.2, 9.27], [2.28, 3.22, 11.56], [0.0, 4.84, 11.56], [-6.84, 6.45, 11.56], [-4.56, 6.45, 13.84], [2.28, 1.61, 13.84], [0.0, 3.22, 13.84], [2.28, 3.22, 16.12], [4.56, 4.84, 16.12], [-6.84, 6.45, 16.12], [0.0, 0.0, 18.4], [2.28, 1.61, 18.4], [4.56, 3.22, 18.4], [2.28, 3.22, 20.68], [0.0, 4.84, 20.68], [-6.84, 6.45, 20.68], [0.0, 0.0, 22.96], [2.28, 1.61, 22.96], [0.0, 3.22, 22.96], [2.28, 3.22, 25.28], [-0.01, 4.84, 25.17], [-6.83, 6.47, 25.21], [0.03, 0.12, 27.28], [2.24, 1.59, 27.61], [-0.09, 3.35, 27.53], [2.28, 9.73, 7.09], [-0.0, 11.41, 7.04], [2.28, 6.58, 6.76], [0.0, 6.45, 9.26], [2.28, 8.03, 9.28], [-0.0, 9.65, 9.27], [2.28, 9.67, 11.56], [0.0, 11.29, 11.56], [2.28, 6.45, 11.56], [4.56, 6.45, 13.84], [2.28, 8.06, 13.84], [0.0, 9.67, 13.84], [2.28, 9.67, 16.12], [-4.56, 4.84, 16.12], [2.28, 6.45, 16.12], [0.0, 6.45, 18.4], [2.28, 8.06, 18.4], [4.56, 9.67, 18.4], [2.28, 9.67, 20.68], [0.0, 11.29, 20.68], [2.28, 6.45, 20.68], [0.0, 6.45, 22.96], [2.28, 8.06, 22.96], [0.0, 9.67, 22.96], [2.29, 9.63, 25.3], [0.01, 11.29, 25.16], [2.3, 6.48, 25.26], [-0.02, 6.56, 27.3], [2.33, 7.99, 27.78], [0.09, 9.8, 27.53], [-2.28, 3.28, 7.09], [-4.56, 4.96, 7.04], [6.84, 6.58, 6.76], [4.56, 6.45, 9.26], [6.84, 8.03, 9.28], [4.56, 9.65, 9.27], [-2.28, 3.22, 11.56], [-4.56, 4.84, 11.56], [6.84, 6.45, 11.56], [9.12, 6.45, 13.84], [-2.28, 1.61, 13.84], [-4.56, 3.22, 13.84], [-2.28, 3.22, 16.12], [-0.0, 4.84, 16.12], [6.84, 6.45, 16.12], [4.56, 6.45, 18.4], [-2.28, 1.61, 18.4], [-0.0, 3.22, 18.4], [-2.28, 3.22, 20.68], [-4.56, 4.84, 20.68], [6.84, 6.45, 20.68], [4.56, 6.45, 22.96], [-2.28, 1.61, 22.96], [-4.56, 3.22, 22.96], [-2.3, 3.18, 25.3], [-4.56, 4.85, 25.2], [6.81, 6.48, 25.26], [4.55, 6.42, 27.45], [6.78, 7.98, 27.78], [-4.57, 3.39, 27.57], [-0.91, 7.82, 41.24], [-0.91, 4.34, 40.79], [0.91, 6.32, 38.64], [0.91, 2.84, 38.15], [-0.91, 4.78, 35.82], [0.91, 7.74, 35.37], [0.95, 3.29, 33.0], [-0.9, 6.21, 32.55], [0.77, 8.25, 30.3], [1.49, 4.94, 29.67], [2.74, 7.82, 41.24], [2.74, 4.34, 40.79], [4.56, 6.32, 38.64], [-4.56, 9.29, 38.15], [2.73, 4.78, 35.82], [4.56, 7.74, 35.37], [-4.56, 9.59, 33.24], [2.7, 6.32, 32.75], [4.55, 8.23, 30.29], [4.54, 4.73, 30.51], [6.38, 7.82, 41.24], [-2.73, 10.79, 40.79], [8.21, 6.32, 38.64], [-0.91, 9.29, 38.15], [6.38, 4.78, 35.82], [-0.91, 1.29, 35.37], [-0.96, 9.75, 32.98], [6.41, 6.32, 32.73], [-0.77, 1.78, 30.3], [-1.6, 11.4, 29.57], [-4.56, 7.82, 41.24], [-4.56, 4.34, 40.79], [-2.74, 6.32, 38.64], [-2.74, 2.84, 38.15], [-4.56, 4.78, 35.82], [-2.74, 7.74, 35.37], [-2.71, 3.28, 33.0], [-4.56, 6.11, 32.46], [-2.8, 8.2, 30.38], [-2.36, 4.82, 29.51], [0.91, 1.37, 41.24], [0.91, 10.79, 40.79], [-6.39, 6.32, 38.64], [2.74, 9.29, 38.15], [0.91, 11.23, 35.82], [-6.39, 7.74, 35.37], [2.7, 9.73, 33.0], [-8.22, 6.21, 32.56], [-6.33, 8.21, 30.4], [-6.77, 4.84, 29.52]], "relaxed_positions_A": [[-2.28, 9.73, 7.09], [4.56, 4.96, 7.04], [-2.29, 6.58, 6.76], [-4.56, 6.45, 9.26], [-2.28, 8.03, 9.28], [-4.56, 9.65, 9.27], [-2.28, 9.67, 11.56], [4.56, 4.84, 11.56], [-2.28, 6.45, 11.56], [0.0, 6.45, 13.84], [-2.28, 8.06, 13.84], [4.56, 3.22, 13.84], [-2.28, 9.67, 16.12], [0.0, 11.29, 16.12], [-2.28, 6.45, 16.12], [-4.56, 6.45, 18.4], [-2.28, 8.06, 18.4], [0.0, 9.67, 18.4], [-2.28, 9.67, 20.68], [4.56, 4.84, 20.68], [-2.28, 6.45, 20.68], [-4.56, 6.45, 22.96], [-2.28, 8.06, 22.96], [4.56, 3.22, 22.96], [-2.28, 9.66, 25.27], [4.56, 4.8, 25.24], [-2.29, 6.46, 25.2], [-4.56, 6.57, 27.46], [-2.26, 8.02, 27.58], [4.56, 3.37, 27.77], [2.28, 3.28, 7.09], [-0.0, 4.96, 7.04], [-6.85, 6.58, 6.76], [0.0, 0.0, 9.26], [-6.84, 8.03, 9.28], [-0.0, 3.2, 9.27], [2.28, 3.22, 11.56], [0.0, 4.84, 11.56], [-6.84, 6.45, 11.56], [-4.56, 6.45, 13.84], [2.28, 1.61, 13.84], [0.0, 3.22, 13.84], [2.28, 3.22, 16.12], [4.56, 4.84, 16.12], [-6.84, 6.45, 16.12], [0.0, 0.0, 18.4], [2.28, 1.61, 18.4], [4.56, 3.22, 18.4], [2.28, 3.22, 20.68], [0.0, 4.84, 20.68], [-6.84, 6.45, 20.68], [0.0, 0.0, 22.96], [2.28, 1.61, 22.96], [0.0, 3.22, 22.96], [2.28, 3.21, 25.28], [-0.0, 4.83, 25.19], [-6.83, 6.46, 25.2], [0.03, 0.13, 27.34], [2.26, 1.57, 27.58], [-0.06, 3.35, 27.58], [2.28, 9.73, 7.09], [-0.0, 11.41, 7.04], [2.28, 6.58, 6.76], [0.0, 6.45, 9.26], [2.28, 8.03, 9.28], [-0.0, 9.65, 9.27], [2.28, 9.67, 11.56], [0.0, 11.29, 11.56], [2.28, 6.45, 11.56], [4.56, 6.45, 13.84], [2.28, 8.06, 13.84], [0.0, 9.67, 13.84], [2.28, 9.67, 16.12], [-4.56, 4.84, 16.12], [2.28, 6.45, 16.12], [0.0, 6.45, 18.4], [2.28, 8.06, 18.4], [4.56, 9.67, 18.4], [2.28, 9.67, 20.68], [0.0, 11.29, 20.68], [2.28, 6.45, 20.68], [0.0, 6.45, 22.96], [2.28, 8.06, 22.96], [0.0, 9.67, 22.96], [2.29, 9.63, 25.3], [0.0, 11.28, 25.19], [2.3, 6.47, 25.26], [-0.03, 6.58, 27.34], [2.32, 7.99, 27.77], [0.06, 9.8, 27.58], [-2.28, 3.28, 7.09], [-4.56, 4.96, 7.04], [6.84, 6.58, 6.76], [4.56, 6.45, 9.26], [6.84, 8.03, 9.28], [4.56, 9.65, 9.27], [-2.28, 3.22, 11.56], [-4.56, 4.84, 11.56], [6.84, 6.45, 11.56], [9.12, 6.45, 13.84], [-2.28, 1.61, 13.84], [-4.56, 3.22, 13.84], [-2.28, 3.22, 16.12], [0.0, 4.84, 16.12], [6.84, 6.45, 16.12], [4.56, 6.45, 18.4], [-2.28, 1.61, 18.4], [0.0, 3.22, 18.4], [-2.28, 3.22, 20.68], [-4.56, 4.84, 20.68], [6.84, 6.45, 20.68], [4.56, 6.45, 22.96], [-2.28, 1.61, 22.96], [-4.56, 3.22, 22.96], [-2.29, 3.18, 25.3], [-4.56, 4.84, 25.21], [6.82, 6.47, 25.26], [4.56, 6.43, 27.5], [6.8, 7.99, 27.77], [-4.56, 3.35, 27.57], [-0.91, 7.86, 41.06], [-0.91, 4.38, 40.61], [0.91, 6.36, 38.45], [0.91, 2.89, 37.97], [-0.92, 4.82, 35.64], [0.91, 7.79, 35.19], [0.97, 3.33, 32.87], [-0.88, 6.23, 32.49], [0.83, 8.23, 30.31], [1.57, 4.98, 29.65], [2.74, 7.86, 41.06], [2.74, 4.38, 40.61], [4.56, 6.36, 38.45], [-4.56, 9.34, 37.97], [2.73, 4.82, 35.64], [4.56, 7.79, 35.19], [-4.56, 9.55, 33.18], [2.71, 6.35, 32.68], [4.56, 8.2, 30.28], [4.55, 4.65, 30.58], [6.38, 7.86, 41.06], [-2.74, 10.83, 40.61], [8.21, 6.36, 38.45], [-0.91, 9.34, 37.97], [6.38, 4.82, 35.64], [-0.92, 1.34, 35.19], [-0.98, 9.79, 32.86], [6.4, 6.35, 32.67], [-0.84, 1.77, 30.31], [-1.63, 11.43, 29.6], [-4.56, 7.86, 41.06], [-4.56, 4.38, 40.61], [-2.74, 6.36, 38.45], [-2.74, 2.89, 37.97], [-4.56, 4.82, 35.64], [-2.74, 7.79, 35.19], [-2.71, 3.33, 32.9], [-4.56, 6.14, 32.38], [-2.77, 8.18, 30.36], [-2.36, 4.8, 29.53], [0.91, 1.41, 41.06], [0.91, 10.83, 40.61], [-6.39, 6.36, 38.45], [2.74, 9.34, 37.97], [0.91, 11.27, 35.64], [-6.39, 7.79, 35.19], [2.7, 9.78, 32.91], [-8.25, 6.23, 32.49], [-6.36, 8.19, 30.36], [-6.77, 4.81, 29.53]], "largest_force_eV_per_A": 0.033}, "notes_on_the_results": {"warnings": ["Alone, the slab of ScAuSn has states deep in its gap, as a face that isn't fully reconstructed does. Its bare levels, the dipole and the work may therefore be far from a real surface's, and so may the line-up where the crystals hardly bond.", "A negative barrier's size isn't reliable, since the edges were corrected after the charge had settled, and the k-mesh misses the band's extremum. It means that there is little or no barrier, and that the other is about the gap."]}, "run_times": ["structure search with the learned potential PET-MAD and D3 (170 atoms): 142 s on 16 vCPUs (Intel Xeon).", "r²SCAN+rVV10 potentials and edges of a bulk crystal in our DFT code (3 atoms): 4 s on 16 vCPUs (AMD EPYC).", "HSE06 band edges of a bulk crystal in our DFT code (3 atoms): 10 s on 16 vCPUs (AMD EPYC).", "r²SCAN+rVV10 relaxation of a slab in our DFT code, 3 runs (50 to 170 atoms): 88 to 1,009 s each on 16 vCPUs (AMD EPYC).", "r²SCAN+rVV10 single point of a slab in our DFT code, 2 runs (120 to 170 atoms): 112 to 675 s each on 60 vCPUs (Intel Xeon).", "r²SCAN+rVV10 single point of a slab in our DFT code (50 atoms): 133 s on 16 vCPUs (AMD EPYC)."]}